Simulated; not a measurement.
{"formula": "La8In3Ga", "space_group": "Cmc2_1", "property": "Bader charges", "method": {"name": "r²SCAN, with Bader's analysis of the density", "program": "our DFT code", "known_error": "In our tests on over 100 crystals, our DFT code's and VASP's mean charges of an element differed by 0.01 e in the median, and by about 0.3 e at most, in perchlorates, where our DFT code's match a calculation with all the electrons."}, "notes": ["Sites are numbered by element in the order of the structure's list, and are given only where an element's atoms differ by 0.05 e or more.", "A Bader charge is not an oxidation state: in a salt it's usually smaller, and in an alloy it also counts how the atoms share the space.", "Our own script averages the atoms' charges, and gives any maximum of the density on a bond between two like atoms of a non-metal or metalloid to those atoms.", "Electrons between the atoms, as in an electride, count as an atom's unless the density has a maximum there."], "structure": {"cell": {"a": 11.062, "b": 19.822, "c": 7.054}, "sites": [["La", "4a", 0, 0.0168, 0], ["La", "4a", 0, 0.1709, 0.2561], ["La", "4a", 0, 0.3348, 0.8101], ["La", "4a", 0, 0.4717, 0.4949], ["La", "8b", 0.2286, 0.2743, 0.4928], ["La", "8b", 0.2461, 0.413, 0.2207], ["In", "4a", 0, 0.1713, 0.753], ["In", "8b", 0.2468, 0.0778, 0.2381], ["Ga", "4a", 0, 0.3299, 0.2779]], "relaxed_in": "r²SCAN", "starting_structure": "a guess, made by putting other elements into another crystal's structure, and relaxing or resizing it with learned potentials"}, "values": {"mean_charges_e": {"La": 0.89, "In": -1.79, "Ga": -1.79}, "charges_of_unlike_sites_e": {"La1": 0.88, "La2": 1.0, "La3": 0.99, "La4": 0.81, "La5": 0.78, "La6": 0.96}, "mean_basin_volumes_Å3": {"La": 28.7, "In": 40.6, "Ga": 35.0}}, "ground_state": {"method": "r²SCAN", "program": "our DFT code", "energy_above_hull_meV_per_atom": 7, "magnetic_order": "none"}, "run_times": {"this_property": ["Our DFT code, r²SCAN single point with Bader charges (24 atoms, 120 k-points): 94 s on 16 vCPUs (Intel Xeon)."]}}